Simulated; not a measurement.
{"subject": "Diffusion of Ru along the coincidence interface of Rh(111) with N-terminated TiN(111)", "series": ["Solutes and the host's own atoms diffusing along the coincidence interface of Rh(111) with N-terminated TiN(111), in which the moving element changes", "Diffusion of Ru along interfaces of Rh (fcc), in which the liner or cap changes"], "method": "Plane-wave PAW r²SCAN, at a cutoff of 510 eV, with no spin–orbit coupling, zero-point energy, tunnelling or entropy. The periodic cell has 187 sites and one defect, 10.7 Å from its images. Its size is fixed, as are the atoms at its second interface, 12.7 Å away through the Rh and 9.0 Å on the other side. The perfect crystal's cell has 108 sites, and meshes that are about as dense. A learned potential proposed the defect's forms and the hops between them, some of several atoms at once, from 4.5 Å into the Rh, where heights are negative, to 1.0 Å beyond the interface. The guest wasn't tried on the sites of the TiN or inside that, where it may lie lower. An optimiser of ours then relaxed on r²SCAN's forces the forms that might be lowest, and the forms and saddles of the lowest routes, aiming at 0.03 eV/Å, on 4 k-points and with a Gaussian smearing of 0.25 eV. Those runs had no spin. It passed by those of the host's hops that the potential, corrected by the case's DFT results, put about 0.3 eV or more under their route's top. Hops in which atoms pass from site to site in a ring round the cell were left out. Each relaxed hop was traced from end to end, in steps that move no atom by more than about 1 Å, so a short one may have no points but its ends and its top. No frequencies were calculated. Each energy is a single point on 25 k-points, with a search for lower electronic states, extrapolated from a smearing of 0.15 eV. There the program solves a few k-points and interpolates to the rest, and the search's trials take a coarser mesh. The other methods are such single points on r²SCAN's deciding structures, on 25 k-points, scaled to their own volume of Rh: PBEsol (480 eV, lengths × 0.9943) and RPBE (480 eV, lengths × 1.0142). Lengths, charges and moments are r²SCAN's. A route is a chain of hops that carries Ru on without end, at least partly along the named direction, and its migration barrier is its highest point over that defect's lowest form. A guest and its vacancy or extra atom travel together, within about half the cell's width, so routes on which they part are left out. Each activation energy counts from the lowest state in its own cell, so where the interface binds the mover it can have a higher one than the crystal and still carry more. An activation energy adds the cost of forming that defect from the lowest state of Ru in the same cell, with the host's atoms taken from or given to the perfect crystal.", "known_errors": "In random cases without a gap, a second search, twice as hard and on another potential, changed the easiest direction's value by 0.03 eV on average (2% of the mean value), and by over 0.1 eV in 4 of 32, and the other direction's by 0.02 eV on average (1% of the mean value), and by over 0.1 eV in 3 of 32. In tests, mostly of metals' grain boundaries, a new search in a cell of about twice the area changed the easiest direction's value by 0.15 eV on average (8% of the mean value), and by over 0.1 eV in 7 of 12, and the other direction's by 0.13 eV on average (6% of the mean value), and by over 0.1 eV in 3 of 11. One ordered boundary or interface at 0 K isn't a real one, which is more disordered and has many routes.", "lab_check": "This sort missed its lab check, of activation energies along wires' interfaces. Differences between liners or caps were off by 0.39 eV, or 128% of their measured size. Real liners and caps are often amorphous, and ours are crystals.", "clean_interface": {"method": "r²SCAN", "surface_cells_of_wire_and_partner": [16, 13], "angle_between_their_shortest_lattice_vectors_deg": 13.9, "wire_strain_percent": 0, "partner_principal_strains_percent": [-0.4, -0.4], "wire_thickness_A": 12.7, "partner_thickness_A": 8.9, "wire_atoms_in_a_full_layer": 16, "wire_atoms_added_at_the_interface": 0, "wires_outer_layers": [{"atoms": 16, "spacing_from_the_partners_first_layer_A": 1.83}], "pairs_across_the_interface": {"Rh-N": {"shortest_A": 1.98, "within_2.56_A": {"pairs_per_nm2": 19.0, "mean_A": 2.12}}, "Rh-Ti": {"shortest_A": 2.86, "within_3.62_A": {"pairs_per_nm2": 33.0, "mean_A": 3.22}}}, "work_of_separation_J_m2": 2.13, "work_of_parting_one_layer_within_the_wire_J_m2": 4.41, "found_by": "learned potentials' searches over translations and the number of the wire's atoms, with the lowest forms relaxed in r²SCAN. The orientation and termination were chosen, and the interface was kept sharp."}, "doubts": ["Some of these results are doubtful; see the notes after them."], "in_the_perfect_crystal": [{"defect": "Ru on a site", "searched": {"PET-MAD": {"starts": 5, "forms": 1}, "r²SCAN": {"forms": 1}}, "forms": [{"form": "A", "Ru": {"neighbours_A": {"Rh": [2.67, 2.67, 2.67, 2.67, 2.67, 2.67, 2.67, 2.67, 2.67, 2.67, 2.67, 2.67]}, "next_atom_beyond_those_A": 3.8, "Voronoi_volume_A3": 13.5, "from_the_nearest_Rh_site_A": 0.0, "Bader_charge_e": 0.25}, "over_the_lowest_form_eV": {"r²SCAN": 0.0}}], "lowest_form_over_the_lowest_state_of_Ru_here_eV": {"r²SCAN": 0.0, "PBEsol": 0.0, "RPBE": 0.0}}, {"defect": "Ru in place of Rh, with one Rh vacancy", "searched": {"PET-MAD": {"starts": 20, "forms": 5, "paths": 11}, "r²SCAN": {"forms": 5, "paths": 1}}, "forms": [{"form": "A", "Ru": {"neighbours_A": {"Rh": [2.66, 2.66, 2.66, 2.66, 2.67, 2.67, 2.68, 2.68, 2.68, 2.68, 2.69, 2.69]}, "next_atom_beyond_those_A": 3.79, "Voronoi_volume_A3": 13.6, "from_the_nearest_Rh_site_A": 0.02, "Bader_charge_e": 0.25}, "emptiest_Rh_site_before_it_was_emptied": {"neighbours_A": {"Rh": [2.69, 2.69, 2.69, 2.69, 2.69, 2.69, 2.69, 2.69, 2.69, 2.69, 2.69, 2.69]}, "next_atom_beyond_those_A": 3.8, "Voronoi_volume_A3": 13.7}, "nearest_atom_to_that_site_now_A": 2.64, "Ru_to_that_A": 5.35, "over_the_lowest_form_eV": {"r²SCAN": 0.0}}, {"form": "B", "Ru": {"neighbours_A": {"Rh": [2.66, 2.66, 2.66, 2.66, 2.67, 2.67, 2.67, 2.67, 2.69, 2.69, 2.69, 2.69]}, "next_atom_beyond_those_A": 3.8, "Voronoi_volume_A3": 13.5, "from_the_nearest_Rh_site_A": 0.02, "Bader_charge_e": 0.23}, "emptiest_Rh_site_before_it_was_emptied": {"neighbours_A": {"Rh": [2.69, 2.69, 2.69, 2.69, 2.69, 2.69, 2.69, 2.69, 2.69, 2.69, 2.69, 2.69]}, "next_atom_beyond_those_A": 3.8, "Voronoi_volume_A3": 13.7}, "nearest_atom_to_that_site_now_A": 2.64, "Ru_to_that_A": 3.78, "over_the_lowest_form_eV": {"r²SCAN": 0.02}}, {"form": "C", "Ru": {"neighbours_A": {"Rh": [2.67, 2.67, 2.67, 2.67, 2.67, 2.67, 2.67, 2.68, 2.68, 2.68, 2.69, 2.69]}, "next_atom_beyond_those_A": 3.8, "Voronoi_volume_A3": 13.5, "from_the_nearest_Rh_site_A": 0.0, "Bader_charge_e": 0.24}, "emptiest_Rh_site_before_it_was_emptied": {"neighbours_A": {"Rh": [2.69, 2.69, 2.69, 2.69, 2.69, 2.69, 2.69, 2.69, 2.69, 2.69, 2.69, 2.69]}, "next_atom_beyond_those_A": 3.8, "Voronoi_volume_A3": 13.7}, "nearest_atom_to_that_site_now_A": 2.64, "Ru_to_that_A": 4.65, "over_the_lowest_form_eV": {"r²SCAN": 0.05}}, {"form": "D", "Ru": {"neighbours_A": {"Rh": [2.63, 2.63, 2.64, 2.64, 2.66, 2.66, 2.66, 2.68, 2.68, 2.68, 2.68]}, "next_atom_beyond_those_A": 3.76, "Voronoi_volume_A3": 14.3, "from_the_nearest_Rh_site_A": 0.01, "Bader_charge_e": 0.25}, "emptiest_Rh_site_before_it_was_emptied": {"neighbours_A": {"Rh": [2.69, 2.69, 2.69, 2.69, 2.69, 2.69, 2.69, 2.69, 2.69, 2.69, 2.69, 2.69]}, "next_atom_beyond_those_A": 3.8, "Voronoi_volume_A3": 13.7}, "nearest_atom_to_that_site_now_A": 2.63, "Ru_to_that_A": 2.67, "over_the_lowest_form_eV": {"r²SCAN": 0.08}}], "lowest_form_over_the_lowest_state_of_Ru_here_eV": {"r²SCAN": 1.79, "PBEsol": 2.03, "RPBE": 1.68}, "main_hops": [{"hop": 1, "between_forms": ["D", "D"], "atoms_that_move_A": [["Ru", 2.66]], "Ru_at_the_top": {"neighbours_A": {"Rh": [2.44, 2.44, 2.44, 2.44, 2.88, 2.89, 2.9, 2.9]}, "next_atom_beyond_those_A": 3.53, "Voronoi_volume_A3": 17.0, "Bader_charge_e": 0.4, "moment_muB": 1.63}, "top_over_its_two_ends_eV": {"r²SCAN": [2.04, 2.04]}, "top_over_the_lowest_form_eV": {"r²SCAN": 2.12}}], "lowest_route_in_any_direction": {"hops_in_a_repeat": 4, "repeat_A": 2.69, "highest_hop": 1, "migration_barrier_eV": {"r²SCAN": 2.12, "PBEsol": 2.4, "RPBE": 2.08}}}, {"defect": "Ru as an interstitial, or on a site beside an interstitial Rh atom", "not_calculated": "The learned potential put this defect's forms, and any routes that it found, over 1 eV above another's."}], "at_the_interface": [{"defect": "Ru on a site", "searched": {"PET-MAD": {"starts": 28, "forms": 12}, "r²SCAN": {"forms": 8}}, "forms": [{"form": "A", "Ru": {"height_A": -3.1, "neighbours_A": {"Rh": [2.64, 2.64, 2.64, 2.66, 2.66, 2.66, 2.67, 2.68, 2.68, 2.69, 2.69, 2.69]}, "next_atom_beyond_those_A": 3.8, "Voronoi_volume_A3": 13.4, "from_the_nearest_Rh_site_A": 0.02, "Bader_charge_e": 0.28}, "over_the_lowest_form_eV": {"r²SCAN": 0.0}}, {"form": "B", "Ru": {"height_A": -3.09, "neighbours_A": {"Rh": [2.64, 2.64, 2.65, 2.66, 2.66, 2.67, 2.68, 2.68, 2.68, 2.68, 2.69, 2.7]}, "next_atom_beyond_those_A": 3.7, "Voronoi_volume_A3": 13.4, "from_the_nearest_Rh_site_A": 0.01, "Bader_charge_e": 0.27}, "over_the_lowest_form_eV": {"r²SCAN": 0.03}}, {"form": "C", "Ru": {"height_A": -3.11, "neighbours_A": {"Rh": [2.62, 2.65, 2.66, 2.66, 2.66, 2.66, 2.67, 2.68, 2.68, 2.69, 2.7, 2.7]}, "next_atom_beyond_those_A": 3.77, "Voronoi_volume_A3": 13.5, "from_the_nearest_Rh_site_A": 0.01, "Bader_charge_e": 0.25}, "over_the_lowest_form_eV": {"r²SCAN": 0.07}}], "lowest_form_over_the_lowest_state_of_Ru_here_eV": {"r²SCAN": 0.0, "PBEsol": 0.0, "RPBE": 0.0}}, {"defect": "Ru in place of Rh, with one Rh vacancy", "searched": {"PET-MAD": {"starts": 292, "forms": 270, "paths": 178}, "r²SCAN": {"forms": 20, "paths": 8, "further_tops_looked_at": 3}}, "forms": [{"form": "A", "Ru": {"height_A": -3.08, "neighbours_A": {"Rh": [2.63, 2.63, 2.65, 2.65, 2.65, 2.67, 2.68, 2.68, 2.68, 2.68, 2.69, 2.7]}, "next_atom_beyond_those_A": 3.71, "Voronoi_volume_A3": 13.4, "from_the_nearest_Rh_site_A": 0.05, "Bader_charge_e": 0.26}, "emptiest_Rh_site_before_it_was_emptied": {"height_A": -0.93, "neighbours_A": {"N": [2.14]}, "next_atom_beyond_those_A": 2.58, "Voronoi_volume_A3": 13.0}, "nearest_atom_to_that_site_now_A": 2.18, "Ru_to_that_A": 3.89, "over_the_lowest_form_eV": {"r²SCAN": 0.0}}, {"form": "B", "Ru": {"height_A": -3.08, "neighbours_A": {"Rh": [2.6, 2.65, 2.65, 2.66, 2.66, 2.67, 2.67, 2.68, 2.68, 2.69, 2.7, 2.72]}, "next_atom_beyond_those_A": 3.72, "Voronoi_volume_A3": 13.4, "from_the_nearest_Rh_site_A": 0.06, "Bader_charge_e": 0.26}, "emptiest_Rh_site_before_it_was_emptied": {"height_A": -0.93, "neighbours_A": {"N": [2.14]}, "next_atom_beyond_those_A": 2.58, "Voronoi_volume_A3": 13.0}, "nearest_atom_to_that_site_now_A": 2.18, "Ru_to_that_A": 3.76, "over_the_lowest_form_eV": {"r²SCAN": 0.01}}, {"form": "C", "Ru": {"height_A": -3.07, "neighbours_A": {"Rh": [2.62, 2.64, 2.65, 2.66, 2.66, 2.68, 2.68, 2.69, 2.69, 2.69, 2.7, 2.72]}, "next_atom_beyond_those_A": 3.69, "Voronoi_volume_A3": 13.5, "from_the_nearest_Rh_site_A": 0.09, "Bader_charge_e": 0.24}, "emptiest_Rh_site_before_it_was_emptied": {"height_A": -0.93, "neighbours_A": {"N": [2.14]}, "next_atom_beyond_those_A": 2.58, "Voronoi_volume_A3": 13.0}, "nearest_atom_to_that_site_now_A": 2.18, "Ru_to_that_A": 3.64, "over_the_lowest_form_eV": {"r²SCAN": 0.04}}, {"form": "D", "Ru": {"height_A": -0.83, "neighbours_A": {"N": [2.07, 2.35]}, "next_atom_beyond_those_A": 2.63, "Voronoi_volume_A3": 13.2, "from_the_nearest_Rh_site_A": 0.15, "Bader_charge_e": 0.51}, "emptiest_Rh_site_before_it_was_emptied": {"height_A": -0.93, "neighbours_A": {"N": [2.14]}, "next_atom_beyond_those_A": 2.58, "Voronoi_volume_A3": 13.0}, "nearest_atom_to_that_site_now_A": 2.16, "Ru_to_that_A": 2.45, "over_the_lowest_form_eV": {"r²SCAN": 0.21}}, {"form": "E", "Ru": {"height_A": -0.94, "neighbours_A": {"N": [2.07]}, "next_atom_beyond_those_A": 2.59, "Voronoi_volume_A3": 13.4, "from_the_nearest_Rh_site_A": 0.05, "Bader_charge_e": 0.48}, "emptiest_Rh_site_before_it_was_emptied": {"height_A": -0.91, "neighbours_A": {"N": [2.13, 2.68, 2.76], "Rh": [2.61, 2.64, 2.66, 2.68, 2.68, 2.7, 2.71, 2.75, 2.81], "Ti": [2.86]}, "next_atom_beyond_those_A": 3.67, "Voronoi_volume_A3": 12.9}, "nearest_atom_to_that_site_now_A": 2.17, "Ru_to_that_A": 2.68, "over_the_lowest_form_eV": {"r²SCAN": 0.48}}, {"form": "F", "Ru": {"height_A": -0.82, "neighbours_A": {"N": [2.07, 2.4, 2.77], "Rh": [2.61, 2.64, 2.65, 2.66, 2.66, 2.71, 2.74, 2.83], "Ti": [2.82]}, "next_atom_beyond_those_A": 3.5, "Voronoi_volume_A3": 13.0, "from_the_nearest_Rh_site_A": 0.17, "Bader_charge_e": 0.52}, "emptiest_Rh_site_before_it_was_emptied": {"height_A": -0.91, "neighbours_A": {"N": [2.13, 2.68, 2.76], "Rh": [2.61, 2.64, 2.66, 2.68, 2.68, 2.7, 2.71, 2.75, 2.81], "Ti": [2.86]}, "next_atom_beyond_those_A": 3.67, "Voronoi_volume_A3": 12.9}, "nearest_atom_to_that_site_now_A": 2.13, "Ru_to_that_A": 2.53, "over_the_lowest_form_eV": {"r²SCAN": 0.49}}, {"form": "G", "Ru": {"height_A": -0.88, "neighbours_A": {"N": [2.08, 2.42], "Rh": [2.56, 2.6, 2.6, 2.64, 2.66, 2.69, 2.69, 2.74]}, "next_atom_beyond_those_A": 2.92, "Voronoi_volume_A3": 12.9, "from_the_nearest_Rh_site_A": 0.15, "Bader_charge_e": 0.5}, "emptiest_Rh_site_before_it_was_emptied": {"height_A": -0.93, "neighbours_A": {"N": [2.0]}, "next_atom_beyond_those_A": 2.64, "Voronoi_volume_A3": 13.1}, "nearest_atom_to_that_site_now_A": 1.96, "Ru_to_that_A": 2.72, "over_the_lowest_form_eV": {"r²SCAN": 0.91}}], "lowest_form_over_the_lowest_state_of_Ru_here_eV": {"r²SCAN": 0.41, "PBEsol": 0.68, "RPBE": 0.3}, "main_hops": [{"hop": 1, "between_forms": ["F", "E"], "atoms_that_move_A": [["Ru", 2.53]], "Ru_at_the_top": {"height_A": -1.07, "neighbours_A": {"N": [2.03], "Rh": [2.4, 2.44, 2.6, 2.61, 2.75]}, "next_atom_beyond_those_A": 3.2, "Voronoi_volume_A3": 15.7, "Bader_charge_e": 0.54, "moment_muB": 1.51}, "top_over_its_two_ends_eV": {"r²SCAN": [1.36, 1.37]}, "top_over_the_lowest_form_eV": {"r²SCAN": 1.86}}, {"hop": 2, "between_forms": ["D", "G"], "atoms_that_move_A": [["Rh", 2.77]], "Rh_at_the_top": {"height_A": -0.67, "neighbours_A": {"N": [2.16, 2.17, 2.51], "Ru": [2.42], "Rh": [2.53, 2.62], "Ti": [2.64]}, "next_atom_beyond_those_A": 2.96, "Voronoi_volume_A3": 14.8, "Bader_charge_e": 0.38}, "top_over_its_two_ends_eV": {"r²SCAN": [1.77, 1.07]}, "top_over_the_lowest_form_eV": {"r²SCAN": 1.98}}], "lowest_route_along_[-101]": {"hops_in_a_repeat": 18, "repeat_A": {"[-101]": 5.37, "[1-21]": 9.31}, "highest_hop": 2, "migration_barrier_eV": {"r²SCAN": 1.98, "PBEsol": 1.76, "RPBE": 1.89}}, "lowest_route_along_[1-21]": {"hops_in_a_repeat": 18, "repeat_A": {"[-101]": 5.37, "[1-21]": 9.31}, "highest_hop": 2, "migration_barrier_eV": {"r²SCAN": 1.98, "PBEsol": 1.76, "RPBE": 1.89}}}, {"defect": "Ru as an interstitial, or on a site beside an interstitial Rh atom", "not_calculated": "The learned potential put this defect's forms, and any routes that it found, over 1 eV above another's."}], "result": {"in the perfect crystal": {"carried_in_r²SCAN_by": "Ru in place of Rh, with one Rh vacancy", "activation_energy_eV": {"r²SCAN": 3.91, "PBEsol": 4.44, "RPBE": 3.76}}, "along [-101]": {"carried_in_r²SCAN_by": "Ru in place of Rh, with one Rh vacancy", "activation_energy_eV": {"r²SCAN": 2.39, "PBEsol": 2.44, "RPBE": 2.18}}, "along [1-21]": {"carried_in_r²SCAN_by": "Ru in place of Rh, with one Rh vacancy", "activation_energy_eV": {"r²SCAN": 2.39, "PBEsol": 2.44, "RPBE": 2.18}}, "segregation_energy_eV_negative_if_bound": {"r²SCAN": -0.12, "PBEsol": -0.11, "RPBE": -0.1}, "easiest_top_over_the_lowest_state_in_the_perfect_crystal_eV": {"r²SCAN": 2.27, "PBEsol": 2.33, "RPBE": 2.08}, "easiest_direction_less_the_perfect_crystal_eV": {"r²SCAN": -1.52, "PBEsol": -1.99, "RPBE": -1.58}, "agreement": "The methods agree on the sign. In r²SCAN, PBEsol and RPBE the activation energy is lower along the interface. They span 0.47 eV, or 24% of the largest.", "with_the_segregation_energy_counted": {"about": "That difference plus the segregation energy is the change in the activation energy of the flux of Ru, while it's dilute and in equilibrium with the perfect crystal. A strongly bound one soon fills its sites, and then gains less.", "easiest_direction_less_the_perfect_crystal_eV": {"r²SCAN": -1.64, "PBEsol": -2.1, "RPBE": -1.67}, "agreement": "The methods agree on the sign. In r²SCAN, PBEsol and RPBE that flux has a lower activation energy along the interface. They span 0.46 eV, or 22% of the largest."}, "log10_rates": {"about": "The common logarithm of (kT/h) exp(−E/kT), per second, with that activation energy as E. The prefactor is assumed, and entropies and correlation are left out, so it may be off by a few powers of ten.", "at_100_C": {"easiest direction": {"r²SCAN": -19.4, "PBEsol": -20.1, "RPBE": -16.6, "spread": 3.5}, "perfect crystal": {"r²SCAN": -39.9, "PBEsol": -47.1, "RPBE": -37.9, "spread": 9.2}}, "at_400_C": {"easiest direction": {"r²SCAN": -4.7, "PBEsol": -5.1, "RPBE": -3.2, "spread": 1.9}, "perfect crystal": {"r²SCAN": -16.1, "PBEsol": -20.1, "RPBE": -15.0, "spread": 5.1}}}}, "structures": {"of": "Ru in place of Rh, with one Rh vacancy, at the interface, relaxed in r²SCAN", "cell_A": [[10.7495, 0.0, 0.0], [-5.3747, 9.3093, 0.0], [-5.3747, 3.1031, 21.6533]], "interface_at_z_A": 10.83, "symbols": "Ti Ti Ti Ti Ti Ti Ti Ti Ti Ti Ti Ti Ti N N N N N N N N N N N N N Rh Rh Rh Rh Rh Rh Rh Rh Rh Rh Rh Rh Rh Rh Rh Rh N N N N N N N N N N N N N Ti Ti Ti Ti Ti Ti Ti Ti Ti Ti Ti Ti Ti N N N N N N N N N N N N N Ti Ti Ti Ti Ti Ti Ti Ti Ti Ti Ti Ti Ti N N N N N N N N N N N N N Rh Rh Rh Rh Rh Rh Rh Rh Rh Rh Rh Rh Rh Rh Rh Rh Rh Rh Rh Rh Rh Rh Rh Rh Rh Rh Rh Rh Rh Rh Rh Rh Rh Rh Rh Rh Rh Rh Rh Rh Rh Rh Rh Rh Rh Rh Rh Rh Rh Rh Rh Rh Rh Rh Rh Rh Rh Rh Rh Rh Rh Rh Rh Rh Rh Rh Rh Rh Rh Rh Rh Rh Rh Rh Rh Rh Rh Rh Ru", "lowest_form_A": [[-1.63, 6.72, 17.83], [-3.73, 8.83, 17.93], [-4.52, 5.94, 17.79], [-5.84, 10.97, 17.79], [-6.61, 8.07, 17.83], [3.3, 5.22, 17.79], [-2.48, 3.81, 17.78], [-8.7, 10.27, 17.78], [1.26, 7.42, 17.79], [0.38, 4.55, 17.79], [5.37, 3.11, 17.78], [-0.82, 9.6, 17.79], [-2.95, 11.71, 17.83], [-3.28, 7.12, 18.84], [-5.44, 9.3, 18.84], [-6.2, 6.38, 18.72], [-7.46, 11.47, 18.85], [2.49, 8.59, 18.72], [1.65, 5.73, 18.67], [-4.15, 4.29, 18.85], [0.42, 10.74, 18.85], [-0.37, 7.92, 18.72], [-1.25, 5.03, 18.72], [3.7, 3.57, 18.72], [-2.47, 10.08, 18.84], [0.76, 2.89, 18.72], [-5.03, 3.46, 20.6], [-6.44, 5.83, 20.63], [-7.84, 8.12, 20.63], [-9.17, 10.39, 20.6], [-2.36, 3.34, 20.6], [-3.79, 5.76, 20.55], [-5.13, 8.16, 20.62], [-6.36, 10.42, 20.55], [0.4, 3.37, 20.63], [-1.06, 5.63, 20.63], [-2.45, 7.96, 20.62], [-3.61, 10.38, 20.62], [3.08, 3.44, 20.63], [1.65, 5.73, 20.65], [0.23, 7.99, 20.63], [-1.03, 10.32, 20.55], [-2.0, 2.17, 11.68], [-4.11, 4.38, 11.68], [0.42, 10.76, 11.65], [4.56, 6.46, 11.78], [3.71, 3.58, 11.75], [-2.48, 10.05, 11.66], [2.54, 8.59, 11.79], [1.66, 5.74, 11.84], [0.82, 2.88, 11.79], [-5.36, 9.32, 11.66], [-0.38, 7.92, 11.8], [-1.23, 5.09, 11.81], [-3.3, 7.22, 11.71], [-0.82, 3.41, 12.7], [-2.91, 5.56, 12.72], [7.04, 2.68, 12.57], [-4.96, 7.68, 12.74], [4.97, 4.77, 12.64], [4.16, 1.91, 12.68], [-6.98, 9.82, 12.74], [2.92, 6.93, 12.72], [2.07, 4.05, 12.71], [-4.12, 10.52, 12.74], [0.88, 9.1, 12.67], [0.02, 6.26, 12.73], [-2.06, 8.38, 12.73], [-2.48, 3.84, 14.03], [-4.53, 5.99, 14.05], [5.39, 3.12, 14.01], [-6.6, 8.13, 14.07], [3.32, 5.26, 14.07], [2.49, 2.4, 14.06], [2.08, 10.29, 14.02], [1.25, 7.42, 14.08], [0.42, 4.55, 14.08], [-5.78, 10.99, 14.06], [-0.82, 9.58, 14.05], [-1.65, 6.72, 14.08], [-3.71, 8.86, 14.06], [-1.26, 5.04, 15.26], [-3.3, 7.2, 15.29], [-4.13, 4.3, 15.23], [-5.36, 9.31, 15.29], [-6.18, 6.44, 15.26], [3.73, 3.57, 15.25], [-7.45, 11.48, 15.24], [2.51, 8.62, 15.26], [1.66, 5.74, 15.26], [0.81, 2.86, 15.26], [0.44, 10.76, 15.22], [-0.41, 7.92, 15.26], [-2.49, 10.04, 15.28], [-2.9, 5.49, 16.46], [-4.95, 7.65, 16.5], [4.97, 4.77, 16.45], [-7.04, 9.8, 16.47], [2.9, 6.93, 16.43], [2.07, 4.06, 16.43], [-3.72, 2.64, 16.46], [0.83, 9.1, 16.45], [-0.0, 6.22, 16.43], [-0.84, 3.35, 16.45], [-1.23, 11.23, 16.46], [-2.07, 8.37, 16.5], [-4.13, 10.5, 16.5], [-3.74, 8.82, 1.16], [0.28, 1.84, 1.14], [-1.08, 4.2, 1.16], [-2.41, 6.52, 1.14], [-1.04, 8.83, 1.14], [2.96, 1.81, 1.14], [1.6, 4.15, 1.14], [0.29, 6.53, 1.14], [1.67, 8.82, 1.16], [5.67, 1.83, 1.16], [4.31, 4.13, 1.16], [3.01, 6.47, 1.14], [4.35, 8.82, 1.14], [8.35, 1.84, 1.16], [7.0, 4.16, 1.16], [5.66, 6.48, 1.14], [-2.41, 8.04, 3.33], [1.62, 1.05, 3.34], [0.28, 3.38, 3.32], [-1.07, 5.71, 3.36], [0.27, 8.03, 3.35], [4.3, 1.06, 3.34], [2.96, 3.38, 3.34], [1.63, 5.7, 3.35], [2.97, 8.03, 3.35], [7.0, 1.05, 3.35], [5.65, 3.38, 3.35], [4.31, 5.71, 3.33], [-5.09, 8.03, 3.34], [-1.06, 1.05, 3.34], [-2.41, 3.38, 3.34], [-3.75, 5.71, 3.34], [-1.08, 7.25, 5.54], [-2.42, 9.58, 5.55], [1.62, 2.58, 5.55], [0.26, 4.91, 5.54], [1.61, 7.25, 5.53], [0.27, 9.58, 5.53], [4.3, 2.59, 5.56], [2.96, 4.92, 5.53], [4.31, 7.24, 5.54], [2.96, 9.58, 5.55], [6.98, 2.59, 5.55], [5.65, 4.91, 5.54], [-3.76, 7.24, 5.55], [-5.11, 9.57, 5.54], [-1.08, 2.59, 5.53], [-2.42, 4.91, 5.54], [0.25, 6.45, 7.72], [-1.12, 8.8, 7.73], [1.63, 4.13, 7.72], [2.95, 6.47, 7.71], [1.56, 8.79, 7.72], [5.59, 1.83, 7.76], [4.32, 4.15, 7.74], [5.66, 6.47, 7.75], [4.28, 8.79, 7.73], [8.31, 1.77, 7.74], [-3.77, 4.11, 7.77], [-2.43, 6.43, 7.74], [-3.76, 8.8, 7.72], [0.29, 1.79, 7.73], [-1.07, 4.1, 7.72], [1.6, 5.69, 9.87], [0.15, 7.98, 9.89], [-1.12, 10.38, 9.91], [3.03, 3.43, 9.86], [4.3, 5.79, 9.9], [2.85, 8.05, 9.89], [1.47, 10.36, 9.89], [-3.81, 5.5, 9.97], [-5.14, 8.07, 9.92], [-6.51, 10.32, 9.97], [-2.42, 3.24, 9.91], [-1.1, 5.58, 9.88], [-2.51, 7.9, 9.94], [-3.71, 10.33, 9.91], [0.33, 3.31, 9.9], [2.96, 1.84, 7.75]], "top_of_the_easiest_route_A": [[-1.63, 6.72, 17.83], [-3.73, 8.83, 17.93], [-4.52, 5.94, 17.79], [-5.84, 10.97, 17.79], [-6.61, 8.07, 17.83], [3.3, 5.22, 17.79], [-2.48, 3.81, 17.78], [-8.7, 10.27, 17.78], [1.26, 7.42, 17.79], [0.38, 4.55, 17.79], [5.37, 3.11, 17.78], [-0.82, 9.6, 17.79], [-2.95, 11.71, 17.83], [-3.28, 7.12, 18.84], [-5.44, 9.3, 18.84], [-6.2, 6.38, 18.72], [-7.46, 11.47, 18.85], [2.49, 8.59, 18.72], [1.65, 5.73, 18.67], [-4.15, 4.29, 18.85], [0.42, 10.74, 18.85], [-0.37, 7.92, 18.72], [-1.25, 5.03, 18.72], [3.7, 3.57, 18.72], [-2.47, 10.08, 18.84], [0.76, 2.89, 18.72], [-5.03, 3.46, 20.6], [-6.44, 5.83, 20.63], [-7.84, 8.12, 20.63], [-9.17, 10.39, 20.6], [-2.36, 3.34, 20.6], [-3.79, 5.76, 20.55], [-5.13, 8.16, 20.62], [-6.36, 10.42, 20.55], [0.4, 3.37, 20.63], [-1.06, 5.63, 20.63], [-2.45, 7.96, 20.62], [-3.61, 10.38, 20.62], [3.08, 3.44, 20.63], [1.65, 5.73, 20.65], [0.23, 7.99, 20.63], [-1.03, 10.32, 20.55], [-2.12, 2.15, 11.65], [-4.22, 4.33, 11.7], [0.29, 10.69, 11.62], [4.5, 6.43, 11.79], [3.61, 3.56, 11.83], [-2.52, 10.06, 11.67], [2.38, 8.61, 11.66], [1.59, 5.77, 11.81], [0.75, 2.88, 11.8], [-5.42, 9.31, 11.65], [-0.53, 7.91, 11.71], [-1.31, 5.07, 11.78], [-3.36, 7.16, 11.66], [-0.92, 3.38, 12.66], [-2.99, 5.51, 12.74], [6.94, 2.61, 12.61], [-5.01, 7.66, 12.73], [4.87, 4.76, 12.69], [4.05, 1.88, 12.77], [-7.08, 9.82, 12.66], [2.85, 6.96, 12.68], [1.98, 4.09, 12.71], [-4.18, 10.52, 12.72], [0.74, 9.05, 12.78], [-0.08, 6.27, 12.69], [-2.14, 8.35, 12.76], [-2.53, 3.82, 14.02], [-4.59, 5.98, 14.06], [5.34, 3.1, 14.03], [-6.67, 8.13, 14.03], [3.26, 5.27, 14.07], [2.42, 2.39, 14.07], [2.01, 10.28, 14.0], [1.18, 7.41, 14.06], [0.36, 4.54, 14.07], [-5.84, 10.98, 14.03], [-0.89, 9.55, 14.06], [-1.71, 6.7, 14.07], [-3.77, 8.84, 14.06], [-1.3, 5.03, 15.25], [-3.35, 7.18, 15.29], [-4.18, 4.28, 15.23], [-5.42, 9.3, 15.27], [-6.23, 6.44, 15.25], [3.68, 3.56, 15.26], [-7.5, 11.47, 15.21], [2.46, 8.62, 15.24], [1.61, 5.75, 15.24], [0.77, 2.86, 15.25], [0.39, 10.75, 15.25], [-0.46, 7.9, 15.27], [-2.54, 10.02, 15.29], [-2.93, 5.48, 16.46], [-4.99, 7.65, 16.49], [4.94, 4.77, 16.45], [-7.06, 9.8, 16.46], [2.87, 6.93, 16.43], [2.03, 4.06, 16.43], [-3.75, 2.63, 16.46], [0.8, 9.09, 16.45], [-0.04, 6.21, 16.43], [-0.87, 3.34, 16.44], [-1.26, 11.23, 16.47], [-2.11, 8.36, 16.5], [-4.17, 10.5, 16.49], [-3.7, 8.83, 1.16], [0.33, 1.86, 1.15], [-1.03, 4.2, 1.17], [-2.37, 6.53, 1.14], [-0.99, 8.84, 1.14], [3.01, 1.82, 1.14], [1.64, 4.16, 1.15], [0.34, 6.54, 1.14], [1.72, 8.84, 1.16], [5.72, 1.84, 1.16], [4.35, 4.13, 1.16], [3.05, 6.48, 1.14], [4.39, 8.83, 1.14], [8.4, 1.85, 1.17], [7.05, 4.17, 1.16], [5.71, 6.48, 1.14], [-2.32, 8.05, 3.34], [1.71, 1.06, 3.34], [0.36, 3.4, 3.35], [-0.98, 5.74, 3.35], [0.36, 8.05, 3.34], [4.39, 1.06, 3.35], [3.05, 3.39, 3.35], [1.7, 5.72, 3.34], [3.05, 8.04, 3.34], [7.08, 1.06, 3.36], [5.73, 3.39, 3.35], [4.39, 5.72, 3.33], [-5.01, 8.05, 3.33], [-0.98, 1.06, 3.35], [-2.33, 3.4, 3.36], [-3.67, 5.73, 3.34], [-0.96, 7.29, 5.57], [-2.29, 9.6, 5.56], [1.71, 2.61, 5.53], [0.37, 4.95, 5.54], [1.72, 7.27, 5.52], [0.4, 9.6, 5.57], [4.42, 2.6, 5.55], [3.08, 4.93, 5.53], [4.43, 7.27, 5.54], [3.08, 9.6, 5.54], [7.1, 2.61, 5.56], [5.77, 4.94, 5.54], [-3.63, 7.27, 5.56], [-4.98, 9.6, 5.54], [-0.97, 2.61, 5.54], [-2.31, 4.94, 5.56], [0.4, 6.51, 7.74], [-0.88, 8.84, 7.87], [3.1, 1.86, 7.74], [1.74, 4.17, 7.71], [3.09, 6.48, 7.7], [1.77, 8.79, 7.71], [5.79, 1.82, 7.86], [4.47, 4.18, 7.72], [5.82, 6.51, 7.73], [4.47, 8.8, 7.72], [8.47, 1.8, 7.75], [-3.6, 4.17, 7.77], [-2.25, 6.5, 7.78], [-3.57, 8.8, 7.74], [0.43, 1.81, 7.72], [-0.93, 4.14, 7.73], [1.73, 5.75, 9.84], [0.95, 9.22, 10.16], [3.14, 3.48, 9.88], [4.46, 5.78, 9.9], [3.14, 8.01, 9.82], [5.86, 3.44, 9.94], [-3.56, 5.72, 9.98], [-4.94, 8.07, 9.94], [-6.33, 10.3, 9.93], [-2.24, 3.24, 9.89], [-0.92, 5.59, 9.89], [-1.98, 7.99, 10.1], [-3.57, 10.35, 9.89], [0.45, 3.33, 9.88], [-1.07, 10.54, 9.98]]}, "notes_on_the_results": {"doubts": ["For Ru in place of Rh, with one Rh vacancy, in the perfect crystal: the final single point at its highest point in any direction is magnetic, which lowers it by 0.15 eV in r²SCAN, and it wasn't relaxed in that state."]}, "run_times": ["search for forms and paths on the learned potential PET-MAD, 15 runs (107 to 187 atoms): 2 to 3,655 s each on 8 vCPUs (AMD EPYC, Intel Xeon).", "search for forms and paths on the learned potential PET-MAD, 2 runs (186 to 188 atoms): 2,996 to 11,452 s each on 16 vCPUs (AMD EPYC).", "force constants on the learned potential PET-MAD, from which DFT's optimiser starts, 14 runs (186 to 187 atoms): 58 to 516 s each on 8 vCPUs (AMD EPYC, Intel Xeon).", "r²SCAN relaxations of forms, paths and saddles in the DFT code, 14 runs (186 to 187 atoms): 16 to 153 s each on one H100.", "r²SCAN single point, with a search for lower electronic states, in the DFT code, 19 runs (107 to 187 atoms): 38 to 134 s each on one H100.", "PBEsol stresses of the perfect crystal, for its lattice, in the DFT code (1 atoms): 6 s on 16 vCPUs (AMD EPYC).", "PBEsol single point, with a search for lower electronic states, in the DFT code, 9 runs (107 to 187 atoms): 25 to 66 s each on one H100.", "RPBE stresses of the perfect crystal, for its lattice, in the DFT code (1 atoms): 5 s on 16 vCPUs (AMD EPYC).", "RPBE single point, with a search for lower electronic states, in the DFT code, 9 runs (107 to 187 atoms): 28 to 75 s each on one H100.", "r²SCAN single point, with a search for lower electronic states, in the DFT code (187 atoms): 118 s on one H200.", "PBEsol single point, with a search for lower electronic states, in the DFT code, 2 runs (108 to 187 atoms): 21 to 64 s each on one H200.", "RPBE single point, with a search for lower electronic states, in the DFT code, 2 runs (108 to 187 atoms): 22 to 79 s each on one H200.", "r²SCAN relaxations of forms, paths and saddles in the DFT code, 6 runs (107 to 108 atoms): 222 to 502 s each on 8 vCPUs (AMD EPYC)."]}